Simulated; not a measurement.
{"series": "Pairs of Ga on a site of In with a defect on a site of O in bixbyite In2O3, at the charge +2", "what_changes": "the partner", "about": "These values are gathered from the members' own records, and the series may have further members that aren't given here. A pair of members is compared in the methods that have both. The methods disagree on it if two put it in opposite orders, each by more than any stated margin, and it's otherwise too close to tell if one is within that margin. Signs are counted likewise. A percentage is null where the mean size is within the margin. Agreement between methods doesn't show that they're right.", "quantities": [{"quantity": "the relaxation volume with the Fermi level tied to the conduction band's edge, in Å³", "methods_and_checks": ["Plane-wave PAW DFT, from supercells' stresses, with each method on its own lattice. Against measurements, and as a share of their mean size, HSE06 missed the volumes of 12 dopants in Si, Ge, GaAs and diamond by 20% on average, the pressure shifts of 16 levels in Si, Ge, GaAs and InP by 19%, and the traceless dipoles of 6 defects in Si and diamond by 26%, with every clear sign right. Most of those levels' shifts are largely the band's own. No other host was checked, and so no oxide or nitride."], "members": [{"member": "C on a site of O", "HSE06": 24.1, "DD-r²SCAN": 20.9, "r²SCAN": 26.2}, {"member": "a vacancy of O", "HSE06": 7.1, "DD-r²SCAN": 6.4, "r²SCAN": 6.1}], "agreement": {"margin": 0.7, "all methods": {"on_each_member's_sign": {"agree": 2, "disagree": 0}, "on_each_pair's_order": {"agree": 1, "disagree": 0}}, "DD-r²SCAN against HSE06": {"on_each_member's_sign": {"agree": 2, "disagree": 0}, "on_each_pair's_order": {"agree": 1, "disagree": 0}, "mean_difference": -1.95, "mean_absolute_difference_as_percent_of_the_mean_size": 12.5, "mean_absolute_difference_in_changes_between_members_as_percent_of_their_mean_size": 14.7}, "r²SCAN against HSE06": {"on_each_member's_sign": {"agree": 2, "disagree": 0}, "on_each_pair's_order": {"agree": 1, "disagree": 0}, "mean_difference": 0.55, "mean_absolute_difference_as_percent_of_the_mean_size": 9.9, "mean_absolute_difference_in_changes_between_members_as_percent_of_their_mean_size": 18.2}}}]}